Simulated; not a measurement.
{"property": "local vibrational modes of a defect", "host": "α-quartz SiO₂", "formula": "SiO2", "defect": "Hf on a site of Si paired with an interstitial O", "symbol": "Hf_Si–O_i", "charge": "0", "space_group_of_the_host": "P3_221", "series": ["Local modes of an interstitial O paired with another defect, in α-quartz SiO₂", "Local modes of Hf_Si–O_i in α-quartz SiO₂, by charge", "Local modes of Hf_Si–O_i(0) across hosts"], "method": "Every value is calculated by DFT, and not measured, in the plane-wave PAW program VASP 6.6.1, and is in the meta-GGA r²SCAN unless it's under another method's name. The cell has 72 sites, on the lattice of r²SCAN in our DFT code, with one mean-value k-point, a cutoff of 500 eV and the PAW files Hf_sv_GW, O_GW_new and Si. Each run began with a rough one in PBEsol. The form and spin that it starts from were the lowest at this charge in HSE06, in a search of many sites, shapes and spins in our DFT code, on an earlier build, in which this charge is stable for some Fermi levels. That leaves out states whose carrier spreads into the host's bands. Such a search misses a lower form in about 4% of cases. r²SCAN relaxed that start, and moved the light atom (O#1) by ±0.02 Å along three axes. The other force constants began as the perfect supercell's in r²SCAN, with guessed springs for new bonds. Those that a local mode needs were then calculated, by further moves along it, until at least 95% of it lay along calculated moves. That analysis is by our own code. To compare methods, the screened hybrid HSE06 and the GGAs PBEsol and RPBE were each set to relax the defect in that cell, and to move one light atom there along its stiffest axis. All keep that one lattice. Each method's own would change its values. There is no dispersion term, spin–orbit coupling, temperature or zero-point expansion of the lattice.", "lab_check": "For modes of heavier atoms, r²SCAN passed a check against 45 measured lines in semiconductors, with none in an oxide. It found no mode for one. Its harmonic values of the rest were 2.0% off on average and 9% at worst, and its changes between defects in one host were 8% off, with the right sign in 269 of the 270 that were over 3%. HSE06 was about 2% off, and PBEsol and RPBE 3 to 4% too low. Over both H and heavier atoms, 45 isotope shifts were 4.6% off. Most of the measured lines were read in abstracts, reviews and tables, and no mode in a gap of the host's bands was among them.", "known_error": "In 95 defects in oxides, nitrides and other crystals with wide gaps, a cell of about twice this size changed local modes by 0.5% on average and 2.6% at most, but for one that relaxed otherwise. A 2×2×2 k-mesh changed those of about 120 defects by 0.2% on average and 3% at most. Harder PAW files at 950 eV changed 115 defects' modes by 0.5% on average and 7% at most. Moving every atom changed three defects' by at most 0.2%. A mode near a band's edge can count as local in one cell and not in another, and one can be missed if it's weakly localised, above all in a gap, or if it lies mostly on a displaced neighbour. Under 1,000 cm⁻¹ HSE06's values, which come from its forces, are now and then rough. ", "definitions": "A local mode here lies outside the perfect crystal's phonon bands (over 1% above their top, or in a gap and 2.5% clear of them), and has at least 30% of its kinetic energy on the light atoms and their neighbours. The defect's other atoms may have modes of their own, which are given apart, and only where they were calculated and lie over 2% above the bands. The point group is that of the atoms within about 3 Å of the defect, to 0.05 Å. Modes that it makes degenerate are given as one, at their mean, since the cell's shape and its k-points can split them, and can lower the point group too. Wavenumbers are harmonic unless they're called anharmonic, and are for each element's commonest isotope. Whether a mode shows in infrared absorption or Raman scattering isn't calculated. A light atom's force constants and own wavenumbers are with every other atom held, along its three principal axes, and aren't lines of a spectrum. Its quartiles are those of the wavenumbers among which its kinetic energy along that axis is shared once all atoms move. Inside the host's bands these are rough, since they rest mostly on the perfect crystal's force constants, and are no sharp lines. A small v is a vacancy.", "notes": ["PBEsol has no values, as by our test it relaxed to another structure, or put the unpaired electrons elsewhere.", "RPBE has no values, as by our test it relaxed to another structure, or put the unpaired electrons elsewhere."], "structure_in_r²SCAN": {"shape": "One O lies between the sites, with 1 O at 1.52 Å and 1 Hf at 2.03 Å. One Hf lies on a 4-fold site of Si, with 5 O at 1.92 to 2.14 Å. Those two atoms are 2.03 Å apart.", "point_group": "C1", "atoms_Å": {"O#1": "0.000 0.000 0.000", "O#2": "-0.787 -0.730 1.080", "Hf#3": "0.650 -1.920 0.038"}, "largest_force_left_eV/Å": 0.005}, "electrons_in_r²SCAN": {"net_spin_μB": 0, "least_gap_within_one_spin_at_the_k_point_eV": 4.78, "energies_of_other_net_spins_above_it_unrelaxed_eV": {"2 μB": 3.43}}, "top_of_the_host's_phonon_bands_in_r²SCAN": "1226 cm⁻¹, from the force constants of a perfect cell of 144 sites. Those lack the long-range field of the longest longitudinal optical waves, which may lie higher, or in a gap. Without that field a gap among the optical bands can also close, and a mode in it then isn't listed.", "local_modes": "In r²SCAN none was found about O#1, whose motion is shared among the host's own modes, or only weakly localised.", "light_atoms_in_r²SCAN": [{"atom": "O#1", "neighbours_Å": {"O#2": 1.522, "Hf#3": 2.028}, "angle_between_them_°": 72, "principal_axes": [{"axis": "-0.29 -0.69 0.66", "force_constant_eV/Å²": 24.9, "own_wavenumber_cm⁻¹": 650, "quartiles_cm⁻¹": [260, 600, 870]}, {"axis": "-0.61 0.67 0.43", "force_constant_eV/Å²": 16.8, "own_wavenumber_cm⁻¹": 535, "quartiles_cm⁻¹": [450, 590, 600]}, {"axis": "0.74 0.28 0.62", "force_constant_eV/Å²": 1.5, "own_wavenumber_cm⁻¹": 160, "quartiles_cm⁻¹": [80, 120, 140]}]}], "own_wavenumber_of_O#1_along_its_stiffest_axis": {"by_method_cm⁻¹": {"r²SCAN": 650, "HSE06": 689}, "methods'_range_as_%_of_their_mean": 5.8}, "bonds_by_method_Å": {"O#1–O#2": {"r²SCAN": 1.522, "HSE06": 1.483}}, "host_crystal": {"primitive_cell_Å": ["4.9192 0.0000 0.0000", "-2.4596 4.2602 0.0000", "0.0000 0.0000 5.4160"], "supercell_matrices": {"72 sites": [[-1, -2, -1], [1, 2, -1], [2, 0, -1]]}}, "run_times": ["r²SCAN relaxation, force constants and local modes, in VASP, in the small cell (73 atoms): 2,083 s on 16 vCPUs (Intel Xeon).", "HSE06 relaxation and displacements, in VASP, in the small cell (73 atoms): 3,504 s on 16 vCPUs (AMD EPYC).", "PBEsol relaxation and displacements, in VASP, in the small cell (73 atoms): 757 s on 16 vCPUs (AMD EPYC).", "RPBE relaxation and displacements, in VASP, in the small cell (73 atoms): 702 s on 16 vCPUs (AMD EPYC).", "r²SCAN single point at another spin, in VASP, in the small cell (73 atoms): 107 s on 16 vCPUs (AMD EPYC)."]}